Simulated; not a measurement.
{"formula": "FrLi3Cl4", "space_group": "Cmcm", "property": "effective masses", "method": {"name": "r²SCAN without spin–orbit coupling or phonons, as the bare bands' conductivity masses, averaged over each edge's carriers at 300 K", "program": "The DFT code and BoltzTraP2 26.3.1", "known_error": "In our tests against HSE06 with spin–orbit coupling, r²SCAN's mean masses were 8% off for the electrons of 12 semiconductors and 13% off for the holes of nine, which were mostly too light."}, "notes": ["A carrier's mass is the harmonic mean over directions.", "The distance to the next band is the least at one k-point, among the states within 0.1 eV of the edge.", "Spin–orbit coupling on its heavy atoms can change the masses markedly.", "Values are capped at 50 mₑ. A heavier mass is only rough, and the interpolation's noise can make it far too light.", "The remaining notes are on the crystal's structure and ground state.", "Nearly all the compounds of Fr from which the hull is built are copies of like elements' compounds, so a missing competing phase is likelier than usual.", "The gap of a halide in r²SCAN is typically 25 to 35% too narrow, by our tests."], "structure": {"cell": {"a": 4.686, "b": 30.836, "c": 5.169}, "sites": [["Fr", "4c", 0, 0.1526, 0.25], ["Li", "4c", 0, 0.0319, 0.25], ["Li", "4c", 0, 0.2739, 0.25], ["Li", "4c", 0, 0.4297, 0.25], ["Cl", "4c", 0, 0.3507, 0.25], ["Cl", "4c", 0, 0.5588, 0.25], ["Cl", "4c", 0, 0.7469, 0.25], ["Cl", "4c", 0, 0.955, 0.25]], "relaxed_in": "r²SCAN", "starting_structure": "a guess, made by putting other elements into another crystal's structure, with its cell estimated from like compounds, by learned potentials and a fit to DFT's volumes"}, "values": {"electron_mass_mₑ": 0.44, "electron_masses_by_direction_mₑ": {"along c": 0.43, "along a": 0.43, "along b": 0.45}, "electron_density_of_states_mass_mₑ": 0.43, "effective_density_of_conduction_states_at_300_K_per_cm3": 7e+18, "conduction_bottom_at": "Γ", "distance_to_the_next_conduction_band_eV": 0.41, "hole_mass_mₑ": 1.6, "hole_masses_by_direction_mₑ": {"along c": 0.97, "along a": 1.2, "along b": "over 50"}, "hole_density_of_states_mass_mₑ": 6.1, "effective_density_of_valence_states_at_300_K_per_cm3": 3.8e+20, "valence_top_at": "Γ", "distance_to_the_next_valence_band_eV": 0.0}, "ground_state": {"method": "r²SCAN", "program": "dft", "energy_above_hull_meV_per_atom": 25, "magnetic_order": "none"}, "notes_on_the_results": {"notes": ["Holes, whose edge lies at Γ: 0.97 mₑ along c, 1.24 along a and 54 along b, with a harmonic mean of 1.62. Their density-of-states mass, with all bands and valleys, is 6.14 mₑ. At the edge's own wavevector, the next band lies 0.17 eV lower. Among the states within 0.1 eV of the edge, that vertical distance falls to zero."]}, "run_times": {"this_property": ["r²SCAN single point with band energies, 6 runs (16 atoms, 30 k-points): from 13 s (bands at 43 k-points) to 48 s (bands at 320 k-points) on 16 vCPUs, summing to 2.8 min.", "BoltzTraP2, band interpolation and Boltzmann transport (16 atoms, 12 bands, 629 irreducible k-points): 20 s on 4 vCPUs (AMD EPYC).", "Together these used 47 vCPU-minutes."]}}